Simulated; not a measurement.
{"property": "ideal tensile strength", "host": "GaSb", "host_structure": "zinc-blende", "load": "tension along [1 1 1]", "hydrostatic_pressure_GPa": 4, "series": ["The ideal strength of zinc-blende GaSb in tension along [1 1 1], by pressure"], "definition": "The crystal is stretched along [1 1 1], which is z, with its atoms and the other five stresses relaxed. The x axis is along [1 -1 0]. The pressure, which is negative in tension, is applied first and kept. Strains are from that state, and stresses are beyond it. The ideal strength is the first peak of the true stress against the engineering strain, along a path that keeps the cell's periodicity and the symmetry that the load leaves. It is an upper bound for a crystal with no defects, and real ones usually fail far below it.", "method": "r²SCAN, PBEsol and RPBE each relaxed the crystal and followed its own path, in VASP 6.6.1 (a patched build), in a cell of 2 atoms with 4,096 k-points and Gaussian smearing of 0.1 eV. All values are from plane waves to 600 eV and the PAW datasets Ga_h and Sb_d_GW. Stresses were corrected for the basis's Pulay stress. An optimiser of ours relaxed whatever the load's symmetry leaves free, until what was left should change the stress by about 1% or 0.02 GPa, though a point, even the peak, can be some 6% high where the crystal is about to give way. The highest point was then nudged, within that symmetry, and relaxed again more tightly. A fall of under 2% or 0.03 GPa isn't counted as a peak. The peak is the highest calculated point, so its strain can be off by half a step, and its stress can be about 2% low. HSE06 is a single point at r²SCAN's peak, on 125 k-points. Its stress is the slope of its energy along that path, with r²SCAN's change to the finer mesh added, so it only estimates its own peak. The runs had no spin, and at the highest stress a start from parallel moments found no lower state. r²SCAN's path was tested near its highest stress, and further back if it was unstable there. The test took the phonons by finite displacements (Phonopy), at the 16 wavevectors of a supercell of 32 atoms with 54 k-points, and long waves in every direction from the elastic constants under that stress. It misses instabilities at other wavevectors, and any that has healed by that strain. Wavevectors are in the conventional cell's reciprocal vectors. Gaps are those on the k-mesh. There is no spin–orbit coupling, zero-point motion or temperature.", "known_errors": "Values of this sort haven't been checked against measurements. In a sample of cases, a finer k-mesh with less smearing moved most peaks by under 1%, but several metals' by up to 7%. Where a curve pauses, the mesh can also decide whether that pause counts as the first peak, and so change the value severalfold. Single points in a second code, our DFT code, on the same structures gave most peak stresses within 2%, and all over 1 GPa within 6%. Where PBEsol's peak was estimated in the same way as HSE06's, as a test, it missed that functional's own by 1% at the median, but by over 10% in a few cases.", "doubts": ["Some of these results are doubtful; see the notes after them."], "peak_stress_GPa": {"r2SCAN": 14.6, "PBEsol": 13.6, "RPBE": 11.8, "HSE06": 14.9}, "strain_at_the_peak_percent": {"r2SCAN": 20.0, "PBEsol": 20.0, "RPBE": 22.5}, "how_the_path_ends": {"r2SCAN, PBEsol and RPBE": "The stress passes through a smooth peak."}, "earlier_instability": "In r²SCAN no tested phonon or long wave is clearly unstable at a strain of 17.5%, where the stress is 98% of its highest.", "unstrained_crystal": {"space_group": "F-43m (216)", "conventional_cell_to_which_the_indices_refer": {"r2SCAN": {"a_ang": 6.005}, "PBEsol": {"a_ang": 5.98}, "RPBE": {"a_ang": 6.115}}, "structure_r2SCAN": {"cell_ang": [[-2.123, -1.226, 3.467], [2.123, -1.226, 3.467], [0.0, 2.451, 3.467]], "atoms_ang": ["Ga 0.000 0.000 0.000", "Sb 0.000 0.000 2.600"]}}, "path_r2SCAN": {"columns": ["strain_percent", "stress_GPa", "enthalpy_meV_per_atom", "volume_change_percent", "strain_along_x_percent", "strain_along_y_percent", "the_Ga–Sb_bond_that_stretches_most_ang", "gap_eV"], "rows": ["0.0 | 0.01 | 0.0 | 0.0 | 0.0 | 0.0 | 2.6 | 0.82", "1.0 | 1.19 | 1.0 | 0.6 | -0.2 | -0.2 | 2.613 | 0.73", "2.5 | 2.84 | 6.1 | 1.4 | -0.6 | -0.6 | 2.632 | 0.58", "5.0 | 5.6 | 23.9 | 2.9 | -1.0 | -1.0 | 2.671 | 0.33", "7.5 | 8.12 | 52.2 | 4.5 | -1.4 | -1.4 | 2.716 | 0.0", "10.0 | 10.3 | 89.8 | 6.1 | -1.8 | -1.8 | 2.765 | 0.0", "12.5 | 12.1 | 135.3 | 7.8 | -2.1 | -2.1 | 2.819 | 0.0", "15.0 | 13.4 | 186.9 | 9.6 | -2.4 | -2.4 | 2.875 | 0.0", "17.5 | 14.2 | 242.5 | 11.4 | -2.6 | -2.6 | 2.942 | 0.0", "20.0 | 14.6 | 300.0 | 13.2 | -2.9 | -2.9 | 3.02 | 0.0", "22.5 | 14.5 | 358.0 | 15.1 | -3.1 | -3.1 | 3.1 | 0.0", "25.0 | 14.3 | 415.0 | 16.6 | -3.4 | -3.4 | 3.179 | 0.0"]}, "path_PBEsol_strain_percent_and_stress_GPa": "0.0 0.02; 1.0 1.08; 2.5 2.66; 5.0 5.21; 7.5 7.54; 10.0 9.59; 12.5 11.3; 15.0 12.5; 17.5 13.3; 20.0 13.6; 22.5 13.5; 25.0 12.6", "path_RPBE_strain_percent_and_stress_GPa": "0.0 0.0; 1.0 0.95; 2.5 2.38; 5.0 4.62; 7.5 6.63; 10.0 8.37; 12.5 9.77; 15.0 10.8; 17.5 11.4; 20.0 11.7; 22.5 11.8; 25.0 11.6; 27.5 11.2", "at_the_highest_stress_r2SCAN": {"space_group": "R3m (160)", "stresses_xx_yy_zz_yz_xz_xy_GPa_tension_positive": [0.0, 0.0, 14.6, 0.0, 0.0, 0.0], "bonds_in_the_cell_with_their_lengths_unstrained_and_here_ang": ["1 Ga–Sb: 2.60 to 3.02", "3 Ga–Sb: 2.60 to 2.64"], "structure": {"cell_ang": [[-2.062, -1.191, 4.16], [2.062, -1.191, 4.16], [0.0, 2.381, 4.16]], "atoms_ang": ["Ga 0.000 0.000 0.050", "Sb 0.000 0.000 3.070"]}}, "gaps_there_on_HSE06's_mesh_eV": {"HSE06": 0.0, "r2SCAN": 0.0}, "notes_on_the_results": {"doubts": ["HSE06's estimate is rough, since on its coarser k-mesh the same estimate of r²SCAN's own stress is 5% off."]}, "run_times": ["r²SCAN relaxation of the crystal, in VASP, 2 runs (2 atoms): 197 to 235 s each on 16 vCPUs (AMD EPYC).", "r²SCAN relaxations along the path, in VASP, 2 runs (2 atoms): 626 to 1,535 s each on 16 vCPUs (AMD EPYC).", "r²SCAN single point at the peak, and a trial of moments, in VASP (2 atoms): 312 s on 16 vCPUs (AMD EPYC).", "HSE06 single point at the peak, in VASP (2 atoms): 1,210 s on 32 vCPUs (AMD EPYC).", "r²SCAN single point at the peak, in VASP (2 atoms): 22 s on 16 vCPUs (AMD EPYC).", "r²SCAN phonons and stiffness of the unstrained crystal, in VASP (32 atoms): 6,868 s on 32 vCPUs (Intel Xeon).", "r²SCAN phonons and stiffness of the strained crystal, in VASP (32 atoms): 23,802 s on 32 vCPUs (Intel Xeon).", "PBEsol relaxation of the crystal, in VASP (2 atoms): 47 s on 16 vCPUs (AMD EPYC).", "PBEsol relaxations along the path, in VASP (2 atoms): 610 s on 16 vCPUs (AMD EPYC).", "RPBE relaxation of the crystal, in VASP (2 atoms): 52 s on 16 vCPUs (AMD EPYC).", "RPBE relaxations along the path, in VASP (2 atoms): 780 s on 16 vCPUs (AMD EPYC)."]}